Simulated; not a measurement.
{"formula": "Y5Pd6", "space_group": "Cmmm", "property": "plasma frequency and Fermi velocity", "method": {"name": "r²SCAN", "program": "The DFT code and BoltzTraP2 26.3.1", "known_error": "In our tests on 28 metals, its plasma frequencies missed the measured ones by 13% in the median and were mostly too high, most of all in the magnets Fe and FeSn, at 1.7 and 2.6 times the measured."}, "notes": ["BoltzTraP2 interpolated the bands from 1036 irreducible k-points. The sums over the Fermi surface are at 300 K, without spin–orbit coupling. The plasma frequency is Drude's, unscreened. All electrons are taken to have one mean free path λ, which isn't calculated. Correlations that make electrons heavier are left out."], "structure": {"cell": {"a": 4.325, "b": 29.58, "c": 3.769}, "sites": [["Y", "2a", 0, 0, 0], ["Y", "4i", 0, 0.3831, 0], ["Y", "4j", 0, 0.1987, 0.5], ["Pd", "4i", 0, 0.2811, 0], ["Pd", "4j", 0, 0.0993, 0.5], ["Pd", "4j", 0, 0.4564, 0.5]], "relaxed_in": "r²SCAN", "starting_structure": "a guess, made by putting other elements into a known structure and scaling its cell"}, "values": {"plasma_frequency_eV": 3.61, "rms_fermi_velocity_1e5_m_per_s": 4.12, "resistivity_times_mean_free_path_1e-16_ohm_m2": 17.7, "lowest_plasma_frequency_eV": 3.1, "highest_plasma_frequency_eV": 4.33, "resistivity_times_mean_free_path_along_best_axis_1e-16_ohm_m2": 12.7, "resistivity_times_mean_free_path_along_worst_axis_1e-16_ohm_m2": 23.9}, "ground_state": {"method": "r²SCAN", "program": "dft", "energy_above_hull_meV_per_atom": 53, "magnetic_order": "none"}, "notes_on_the_results": {"notes": ["The plasma frequency is 4.33 eV along a, 3.29 along c and 3.10 along b, with a root mean square of 3.61. On their own k-mesh, these sums have 0.65 states per eV and atom at the Fermi level.", "The resistivity times λ is 12.7 × 10⁻¹⁶ Ω m² along a, 20.6 along c and 23.9 along b, with a harmonic mean of 17.7."]}, "run_times": {"this_property": ["r²SCAN single point with band energies, 8 runs (11 atoms, 192 k-points): from 12 s (bands at 65 k-points) to 29 s (bands at 518 k-points) on 16 vCPUs (AMD EPYC), summing to 3.1 min.", "BoltzTraP2, band interpolation and Boltzmann transport, 4 runs (11 atoms): from 5 s (7 bands, 65 irreducible k-points) to 9 s (8 bands, 1,036 irreducible k-points) on 4 vCPUs (AMD EPYC), summing to 25 s.", "Together these used 52 vCPU-minutes."]}}